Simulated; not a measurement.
{"formula": "Ba2Ta6O15(SeO3)2", "space_group": "C2/m", "property": "effective masses", "method": {"name": "r²SCAN without spin–orbit coupling or phonons, as the bare bands' conductivity masses, averaged over each edge's carriers at 300 K", "program": "The DFT code and BoltzTraP2 26.3.1", "known_error": "We have no test on bands as narrow as its holes', whose masses depend strongly on the functional, and whose real carriers often hop as small polarons, while in our tests the electrons' masses of 12 semiconductors were 8% off HSE06's."}, "notes": ["A carrier's mass is the harmonic mean over directions.", "The distance to the next band is the least at one k-point, among the states within 0.1 eV of the edge.", "Spin–orbit coupling on its heavy atoms can change the masses markedly.", "Values are capped at 50 mₑ. A heavier mass is only rough, and the interpolation's noise can make it far too light.", "Coordinates of k are in the reciprocal axes of the conventional cell.", "The remaining notes are on the crystal's structure and ground state.", "In a wide-gap oxide of Ti, V, Nb, Ta, Mo or W, the gap in r²SCAN is typically 0 to 15% below the measured edge of absorption, by our tests.", "With spin–orbit coupling a gap in r²SCAN is usually too narrow, so it needn't be nearer the real one than the gap without."], "values": {"electron_mass_mₑ": 1.0, "electron_masses_by_direction_mₑ": {"along b": 0.47, "at 4° from a": 1.8, "at 4° from the normal to the ab plane": 3.4}, "electron_density_of_states_mass_mₑ": 2.7, "effective_density_of_conduction_states_at_300_K_per_cm3": 1.1e+20, "conduction_bottom_at": "zone-boundary point k = (0, 0, 0.5)", "distance_to_the_next_conduction_band_eV": 0.0, "hole_mass_mₑ": 3.4, "hole_masses_by_direction_mₑ": {"along a": 1.9, "along b": 2.7, "normal to the ab plane": "over 50"}, "hole_density_of_states_mass_mₑ": 4.2, "effective_density_of_valence_states_at_300_K_per_cm3": 2.2e+20, "valence_top_at": "zone-boundary point k = (1, 0, 0)", "distance_to_the_next_valence_band_eV": 0.02}, "structure": {"cell": {"a": 16.606, "b": 5.667, "c": 9.633, "beta": 97.18}, "sites": [["Ba", "4i", 0.1355, 0, 0.5338], ["Ta", "4i", 0.0996, 0, 0.9188], ["Ta", "4i", 0.3215, 0, 0.83], ["Ta", "4i", 0.4818, 0, 0.3334], ["Se", "4i", 0.2729, 0, 0.2692], ["O", "2a", 0, 0, 0], ["O", "4h", 0, 0.2799, 0.5], ["O", "4i", 0.2073, 0, 0.842], ["O", "4i", 0.3548, 0, 0.396], ["O", "4i", 0.4136, 0, 0.7164], ["O", "8j", 0.0632, 0.2403, 0.7783], ["O", "8j", 0.1458, 0.2502, 0.0519], ["O", "8j", 0.2201, 0.229, 0.333]], "relaxed_in": "r²SCAN", "starting_structure": "a guess, made by putting other elements into another crystal's structure, and relaxing or resizing it with learned potentials"}, "ground_state": {"method": "r²SCAN", "program": "dft", "energy_above_hull_meV_per_atom": 0, "magnetic_order": "none"}, "notes_on_the_results": {"notes": ["Holes, whose edge lies at the zone-boundary point k = (1, 0, 0): 1.93 mₑ along a, 2.74 along b and 150 normal to the ab plane, with a harmonic mean of 3.37. Their density-of-states mass, with all bands and valleys, is 4.23 mₑ. At the edge's own wavevector, the next band lies 0.17 eV lower. Among the states within 0.1 eV of the edge, that vertical distance falls to about 0.02 eV."]}, "run_times": {"this_property": ["r²SCAN single point with band energies, 6 runs (31 atoms, 24 k-points): from 14 s (bands at 36 k-points) to 50 s (bands at 320 k-points) on 16 vCPUs (AMD EPYC), summing to 3.8 min.", "r²SCAN single point with band energies (31 atoms, 24 k-points, bands at 1 k-point): 22 s on 4 vCPUs (AMD EPYC).", "BoltzTraP2, band interpolation and Boltzmann transport (31 atoms, 9 bands, 785 irreducible k-points): 24 s on 4 vCPUs (Intel Xeon).", "Together these used 64 vCPU-minutes."]}}